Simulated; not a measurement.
{"title": "A molecule breaks one of a surface atom's bonds (the etchant: Cl₂; the proton's relay: none; the surface: Si(100)-(2×1), with one Cl on each dimer atom; the site: 1; the bond: to *Si (a back bond); the atom's end groups: Cl₃; the atom's bonds to the solid: 1; the earlier steps: 2 × Cl₂; the reacting element: Sn)", "sort": "a molecule breaks one of a surface atom's bonds", "series": [{"series": "A molecule breaks one of a surface atom's bonds (the proton's relay: none; the surface: Si(100)-(2×1), with one Cl on each dimer atom; the site: 1; the bond: to *Si (a back bond); the atom's end groups: Cl₃; the atom's bonds to the solid: 1; the earlier steps: 2 × Cl₂; the reacting element: Sn)", "what_changes": "the etchant", "here": "Cl₂"}, {"series": "A molecule breaks one of a surface atom's bonds (the etchant: Cl₂; the proton's relay: none; the surface: Si(100)-(2×1), with one Cl on each dimer atom; the site: 1; the bond: to *Si (a back bond); the atom's end groups: Cl₃; the atom's bonds to the solid: 1; the earlier steps: 2 × Cl₂)", "what_changes": "the reacting element", "here": "Sn"}, {"series": "A molecule breaks one of a surface atom's bonds (the etchant: Cl₂; the proton's relay: none; the surface: Si(100)-(2×1), with one Cl on each dimer atom; the site: 1; the atom's end groups at first: Cl; the reacting element: Sn; the kind of bond: one to the solid; the earlier steps' gas: Cl₂)", "what_changes": "the number of earlier steps on that atom, and where an atom has unlike bonds the one that breaks", "here": "2, (*Si)SnCl₃, bond to *Si (a back bond)"}, {"series": "A molecule breaks one of a surface atom's bonds (the etchant: X₂; the proton's relay: none; the surface: Si(100)-(2×1), with one X on each dimer atom; the site: 1; the bond: to *Si (a back bond); the atom's end groups: X₃; the atom's bonds to the solid: 1; the earlier steps: 2 × X₂; the reacting element: Sn)", "what_changes": "the halogen X", "here": "Cl"}], "method": "The structures were to be converged with r²SCAN+rVV10 on a slab, in VASP 6.6.1, after any search for them with a learned potential.", "no_result": "The step wasn't searched, since the product of the earlier step (*Si)₂SnCl₂ + Cl₂(g) → (*Si)SnCl₃ + *SiCl rearranged as it relaxed. ", "run_times": ["r²SCAN+rVV10 relaxation in VASP, with the learned potential PET-MAD choosing the steps, 2 runs (80 atoms): 645 to 1,902 s each on 16 vCPUs (AMD EPYC).", "r²SCAN+rVV10 single point in VASP, after a rough start in RPBE, 9 runs (80 to 84 atoms): 290 to 1,840 s each on 32 vCPUs (AMD EPYC, Intel Xeon).", "search for the lowest product with the learned potential PET-MAD and D3(BJ), 3 runs (82 to 84 atoms): 165 to 273 s each on 16 vCPUs (AMD EPYC, Intel Xeon).", "r²SCAN+rVV10 relaxation of a molecule in VASP, with the learned potential PET-MAD choosing the steps (2 atoms): 92 s on 8 vCPUs (AMD EPYC).", "r²SCAN+rVV10 single point of a molecule in VASP, after a rough start in RPBE (2 atoms): 130 s on 8 vCPUs (AMD EPYC).", "r²SCAN+rVV10 relaxation in VASP, with the learned potential PET-MAD choosing the steps, 7 runs (82 to 84 atoms): 230 to 1,062 s each on 32 vCPUs (AMD EPYC, Intel Xeon)."]}